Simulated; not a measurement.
{"formula": "Mn6Si5", "space_group": "Ibam", "property": "Bader charges", "method": {"name": "r²SCAN, with Bader's analysis of the density", "program": "our DFT code", "known_error": "In our tests on over 100 crystals, our DFT code's and VASP's mean charges of an element differed by 0.01 e in the median, and by about 0.3 e at most, in perchlorates, where our DFT code's match a calculation with all the electrons."}, "notes": ["Sites are numbered by element in the order of the structure's list, and are given only where an element's atoms differ by 0.05 e or more.", "A Bader charge is not an oxidation state: in a salt it's usually smaller, and in an alloy it also counts how the atoms share the space.", "Our own script averages the atoms' charges, and gives any maximum of the density on a bond between two like atoms of a non-metal or metalloid to those atoms.", "Electrons between the atoms, as in an electride, count as an atom's unless the density has a maximum there.", "The remaining notes are on the crystal's structure and ground state.", "r²SCAN can give a metal moments that are too large, or that the real one lacks, and can choose the wrong order.", "r²SCAN's large moments on Mn made several metals' volumes over 5% too large in our tests."], "values": {"mean_charges_e": {"Mn": 0.36, "Si": -0.43}, "charges_of_unlike_sites_e": {"Mn1": 0.21, "Mn2": 0.63, "Mn3": 0.23, "Si1": -0.44, "Si2": -0.31, "Si3": -0.54}, "mean_basin_volumes_Å3": {"Mn": 10.8, "Si": 14.1}}, "structure": {"cell": {"a": 7.22, "b": 15.606, "c": 4.812}, "sites": [["Mn", "8g", 0, 0.3104, 0.25], ["Mn", "8j", 0.1061, 0.1446, 0], ["Mn", "8j", 0.2469, 0.4333, 0], ["Si", "4a", 0, 0, 0.25], ["Si", "8j", 0.0924, 0.5655, 0], ["Si", "8j", 0.2061, 0.7844, 0]], "relaxed_in": "r²SCAN", "starting_structure": "a guess, made by putting other elements into another crystal's structure, and relaxing or resizing it with learned potentials"}, "ground_state": {"method": "r²SCAN", "program": "our DFT code", "energy_above_hull_meV_per_atom": 8, "magnetic_order": "ferromagnetic"}, "run_times": {"this_property": ["Our DFT code, r²SCAN single point with Bader charges (22 atoms, 320 k-points, spin-polarised): 69 s on 16 vCPUs (AMD EPYC)."]}}